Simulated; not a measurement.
{"subject": "Diffusion of F as an interstitial along the coincidence interface of Al3Sc(111) with O-terminated α-quartz SiO2(0001)", "series": ["Interstitials diffusing along the coincidence interface of Al3Sc(111) with O-terminated α-quartz SiO2(0001), in which the moving element changes", "Diffusion of F as an interstitial along interfaces of Al3Sc (L12), in which the liner or cap changes"], "method": "Plane-wave PAW r²SCAN, at a cutoff of 570 eV, with no spin–orbit coupling, zero-point energy, tunnelling or entropy. The periodic cell has 148 sites and one defect, 10.0 Å from its images. Its size is fixed, as are the atoms at its second interface, 15.5 Å away through the Al3Sc and 10.6 Å on the other side. The perfect crystal's cell has 108 sites, and meshes that are about as dense. A learned potential proposed the defect's forms and the hops between them, some of several atoms at once, from 4.5 Å into the Al3Sc, where heights are negative, to 1.0 Å beyond the interface. The guest wasn't tried on the sites of the SiO2 or inside that, where it may lie lower. An optimiser of ours then relaxed on r²SCAN's forces the forms that might be lowest, and the forms and saddles of the lowest routes, aiming at 0.03 eV/Å, on 4 k-points and with a Gaussian smearing of 0.25 eV. Those runs had no spin. Hops in which atoms pass from site to site in a ring round the cell, or that take an antisite about half its width from the rest of the defect, were left out. Each relaxed hop was traced from end to end, in steps that move no atom by more than about 1 Å, so a short one may have no points but its ends and its top. No frequencies were calculated. Each energy is a single point on 27 k-points, with a search for lower electronic states, extrapolated from a smearing of 0.15 eV. There the program solves a few k-points and interpolates to the rest, and the search's trials take a coarser mesh. The other methods are such single points on r²SCAN's deciding structures, on 27 k-points, scaled to their own volume of Al3Sc: PBEsol (510 eV, lengths × 0.9961) and RPBE (510 eV, lengths × 1.0128). Lengths, charges and moments are r²SCAN's. A route is a chain of hops that carries F on without end, at least partly along the named direction, and its migration barrier is its highest point over that defect's lowest form. Each migration barrier counts from the lowest state in its own cell, so where the interface binds the mover it can have a higher one than the crystal and still carry more.", "known_errors": "In random cases without a gap, a second search, twice as hard and on another potential, changed the easiest direction's value by 0.03 eV on average (2% of the mean value), and by over 0.1 eV in 4 of 32, and the other direction's by 0.02 eV on average (1% of the mean value), and by over 0.1 eV in 3 of 32. In tests, mostly of metals' grain boundaries, a new search in a cell of about twice the area changed the easiest direction's value by 0.15 eV on average (8% of the mean value), and by over 0.1 eV in 7 of 12, and the other direction's by 0.13 eV on average (6% of the mean value), and by over 0.1 eV in 3 of 11. One ordered boundary or interface at 0 K isn't a real one, which is more disordered and has many routes.", "lab_check": "This sort missed its lab check, of activation energies along wires' interfaces. Differences between liners or caps were off by 0.39 eV, or 128% of their measured size. Real liners and caps are often amorphous, and ours are crystals.", "clean_interface": {"method": "r²SCAN", "surface_cells_of_wire_and_partner": [3, 4], "angle_between_their_shortest_lattice_vectors_deg": 30.0, "wire_strain_percent": 0, "partner_principal_strains_percent": [1.7, 1.7], "wire_thickness_A": 15.5, "partner_thickness_A": 10.6, "wire_atoms_in_a_full_layer": 12, "wire_atoms_added_at_the_interface": 8, "wires_outer_layers": [{"atoms": 8, "spacing_from_the_partners_first_layer_A": 1.27}], "pairs_across_the_interface": {"Al-O": {"shortest_A": 1.75, "within_2.24_A": {"pairs_per_nm2": 10.4, "mean_A": 1.86}}, "Al-Si": {"shortest_A": 2.98}, "Sc-O": {"shortest_A": 2.05, "within_2.83_A": {"pairs_per_nm2": 6.9, "mean_A": 2.21}}, "Sc-Si": {"shortest_A": 3.06, "within_3.37_A": {"pairs_per_nm2": 2.3, "mean_A": 3.07}}}, "work_of_parting_one_layer_within_the_wire_J_m2": 2.08, "partner": "Every layer of it has distorted, by 0.23 to 0.9 Å.", "found_by": "learned potentials' searches over translations and the number of the wire's formula units, with the lowest forms relaxed in r²SCAN. The orientation and termination were chosen, and the interface was kept sharp."}, "in_the_perfect_crystal": [{"defect": "F as an interstitial", "searched": {"PET-MAD": {"starts": 25, "forms": 2, "paths": 23}, "r²SCAN": {"forms": 2, "paths": 3}}, "forms": [{"form": "A", "F": {"neighbours_A": {"Al": [1.94, 1.94, 1.94], "Sc": [2.19]}, "next_atom_beyond_those_A": 3.14, "Voronoi_volume_A3": 11.8, "Bader_charge_e": -1.12}, "over_the_lowest_form_eV": {"r²SCAN": 0.0}}, {"form": "B", "F": {"neighbours_A": {"Al": [1.82, 1.83]}, "next_atom_beyond_those_A": 2.37, "Voronoi_volume_A3": 11.6, "Bader_charge_e": -1.1}, "over_the_lowest_form_eV": {"r²SCAN": 0.11}}], "main_hops": [{"hop": 1, "between_forms": ["B", "A"], "atoms_that_move_A": [["F", 1.01]], "F_at_the_top": {"neighbours_A": {"Al": [1.83, 1.83]}, "next_atom_beyond_those_A": 2.23, "Voronoi_volume_A3": 11.8, "Bader_charge_e": -1.1}, "top_over_its_two_ends_eV": {"r²SCAN": [0.04, 0.15]}, "top_over_the_lowest_form_eV": {"r²SCAN": 0.15}}, {"hop": 2, "between_forms": ["B", "B"], "atoms_that_move_A": [["F", 1.6]], "F_at_the_top": {"neighbours_A": {"Al": [1.78]}, "next_atom_beyond_those_A": 2.24, "Voronoi_volume_A3": 11.3, "Bader_charge_e": -1.09}, "top_over_its_two_ends_eV": {"r²SCAN": [0.48, 0.48]}, "top_over_the_lowest_form_eV": {"r²SCAN": 0.59}}], "lowest_route_in_any_direction": {"hops_in_a_repeat": 5, "repeat_A": 4.09, "highest_hop": 2, "migration_barrier_eV": {"r²SCAN": 0.59, "PBEsol": 0.5, "RPBE": 0.5}}}], "at_the_interface": [{"defect": "F as an interstitial", "searched": {"PET-MAD": {"starts": 217, "forms": 51, "paths": 194}, "r²SCAN": {"forms": 8, "paths": 8, "further_tops_looked_at": 8}}, "forms": [{"form": "A", "F": {"height_A": 0.05, "neighbours_A": {"Sc": [2.03, 2.04]}, "next_atom_beyond_those_A": 2.65, "Voronoi_volume_A3": 16.2}, "over_the_lowest_form_eV": {"r²SCAN": 0.0}}, {"form": "B", "F": {"height_A": -0.22, "neighbours_A": {"Al": [1.87, 1.91]}, "next_atom_beyond_those_A": 2.31, "Voronoi_volume_A3": 15.5}, "over_the_lowest_form_eV": {"r²SCAN": 0.78}}, {"form": "C", "F": {"height_A": -0.18, "neighbours_A": {"Al": [1.92, 1.96]}, "next_atom_beyond_those_A": 2.47, "Voronoi_volume_A3": 14.3}, "over_the_lowest_form_eV": {"r²SCAN": 0.93}}, {"form": "D", "F": {"height_A": -0.9, "neighbours_A": {"Al": [1.76]}, "next_atom_beyond_those_A": 2.24, "Voronoi_volume_A3": 15.7}, "over_the_lowest_form_eV": {"r²SCAN": 0.96}}, {"form": "E", "F": {"height_A": -0.26, "neighbours_A": {"Al": [1.89, 1.96]}, "next_atom_beyond_those_A": 2.5, "Voronoi_volume_A3": 14.7}, "over_the_lowest_form_eV": {"r²SCAN": 1.15}}], "main_hops": [{"hop": 1, "between_forms": ["D", "E"], "atoms_that_move_A": [["F", 1.15], ["Al", 1.15]], "F_at_the_top": {"height_A": -0.26, "neighbours_A": {"Al": [1.89, 1.96]}, "next_atom_beyond_those_A": 2.5, "Voronoi_volume_A3": 14.7}, "top": "Its higher end, as no barrier was found between the two.", "top_over_its_two_ends_eV": {"r²SCAN": [0.19, 0.0]}, "top_over_the_lowest_form_eV": {"r²SCAN": 1.15}}, {"hop": 2, "between_forms": ["B", "E"], "atoms_that_move_A": [["F", 1.54]], "F_at_the_top": {"height_A": -0.18, "neighbours_A": {"Al": [1.79]}, "next_atom_beyond_those_A": 2.37, "Voronoi_volume_A3": 15.6}, "top_over_its_two_ends_eV": {"r²SCAN": [0.4, 0.03]}, "top_over_the_lowest_form_eV": {"r²SCAN": 1.18}}, {"hop": 3, "between_forms": ["A", "C"], "atoms_that_move_A": [["F", 4.2]], "F_at_the_top": {"height_A": -1.38, "neighbours_A": {"Al": [1.81]}, "next_atom_beyond_those_A": 2.38, "Voronoi_volume_A3": 16.1}, "top_over_its_two_ends_eV": {"r²SCAN": [2.06, 1.12]}, "top_over_the_lowest_form_eV": {"r²SCAN": 2.06}}, {"hop": 4, "between_forms": ["A", "D"], "atoms_that_move_A": [["F", 3.66]], "F_at_the_top": {"height_A": -1.12, "neighbours_A": {"Al": [2.01], "Sc": [2.1, 2.23], "O": [2.27, 2.55]}, "next_atom_beyond_those_A": 2.89, "Voronoi_volume_A3": 13.9}, "top_over_its_two_ends_eV": {"r²SCAN": [2.09, 1.14]}, "top_over_the_lowest_form_eV": {"r²SCAN": 2.09}}], "lowest_route_along_[10-1]": {"hops_in_a_repeat": 5, "repeat_A": {"[10-1]": 8.67, "[-12-1]": 5.01}, "highest_hop": 4, "migration_barrier_eV": {"r²SCAN": 2.09, "PBEsol": 1.83, "RPBE": 1.96}}, "lowest_route_along_[-12-1]": {"hops_in_a_repeat": 5, "repeat_A": {"[10-1]": 8.67, "[-12-1]": 5.01}, "highest_hop": 4, "migration_barrier_eV": {"r²SCAN": 2.09, "PBEsol": 1.83, "RPBE": 1.96}}}], "result": {"in the perfect crystal": {"migration_barrier_eV": {"r²SCAN": 0.59, "PBEsol": 0.5, "RPBE": 0.5}}, "along [10-1]": {"migration_barrier_eV": {"r²SCAN": 2.09, "PBEsol": 1.83, "RPBE": 1.96}}, "along [-12-1]": {"migration_barrier_eV": {"r²SCAN": 2.09, "PBEsol": 1.83, "RPBE": 1.96}}, "segregation_energy_eV_negative_if_bound": {"r²SCAN": -3.62, "PBEsol": -3.28, "RPBE": -3.31}, "easiest_top_over_the_lowest_state_in_the_perfect_crystal_eV": {"r²SCAN": -1.53, "PBEsol": -1.45, "RPBE": -1.35}, "easiest_direction_less_the_perfect_crystal_eV": {"r²SCAN": 1.5, "PBEsol": 1.32, "RPBE": 1.47}, "agreement": "The methods agree on the sign. In r²SCAN, PBEsol and RPBE the migration barrier is higher along the interface. They span 0.18 eV, or 12% of the largest.", "with_the_segregation_energy_counted": {"about": "That difference plus the segregation energy is the change in the activation energy of the flux that this defect carries, while it's dilute and in equilibrium with the perfect crystal. A strongly bound one soon fills its sites, and then gains less. Another defect may carry more.", "easiest_direction_less_the_perfect_crystal_eV": {"r²SCAN": -2.12, "PBEsol": -1.95, "RPBE": -1.84}, "agreement": "The methods agree on the sign. In r²SCAN, PBEsol and RPBE that flux has a lower activation energy along the interface. They span 0.28 eV, or 13% of the largest."}, "log10_rates": {"about": "The common logarithm of (kT/h) exp(−E/kT), per second, with that migration barrier as E. The prefactor is assumed, and entropies and correlation are left out, so it may be off by a few powers of ten. It's for a defect that is already there.", "at_100_C": {"easiest direction": {"r²SCAN": -15.3, "PBEsol": -11.8, "RPBE": -13.6, "spread": 3.5}, "perfect crystal": {"r²SCAN": 4.9, "PBEsol": 6.1, "RPBE": 6.1, "spread": 1.2}}, "at_400_C": {"easiest direction": {"r²SCAN": -2.5, "PBEsol": -0.6, "RPBE": -1.5, "spread": 1.9}, "perfect crystal": {"r²SCAN": 8.7, "PBEsol": 9.4, "RPBE": 9.4, "spread": 0.7}}}}, "structures": {"of": "F as an interstitial, at the interface, relaxed in r²SCAN", "cell_A": [[8.6688, 5.0049, 0.0], [-8.6688, 5.0049, 0.0], [-0.9895, 0.6145, 26.0755]], "interface_at_z_A": 13.04, "symbols": "Sc Al Al Al Sc Al Al Al Sc Al Al Al Si Si Si Si O O O O O O O O Sc Al Al Al Sc Al Al Al Sc Al Al Al Sc Al Al Al Sc Al Al Al Sc Al Al Al Sc Al Al Al Sc Al Al Al Sc Al Al Al Sc Al Al Al Sc Al Al Al Sc Al Al Al Sc Al Al Al Sc Al Al Al Sc Al Al Al O O O O O O O O Si Si Si Si O O O O O O O O Si Si Si Si O O O O O O O O Si Si Si Si O O O O O O O O Si Si Si Si O O O O O O O O Al Al Sc Sc Al Al Al Al F", "lowest_form_A": [[6.62, 5.9, 24.07], [-0.45, 3.31, 24.2], [0.95, 0.93, 24.43], [4.86, -1.76, 24.42], [3.77, 0.8, 24.43], [5.02, 3.24, 24.4], [6.53, 0.67, 23.71], [2.22, 3.28, 23.62], [0.77, 5.94, 24.16], [2.31, 8.43, 23.85], [3.84, 5.72, 24.38], [-0.73, 8.46, 24.28], [2.35, 1.06, 21.57], [6.81, -1.49, 21.54], [7.24, 3.11, 21.75], [2.38, 6.01, 21.69], [2.1, 2.58, 21.96], [6.52, -0.01, 22.06], [7.32, 4.43, 22.68], [1.9, 7.37, 22.42], [2.56, 5.07, 23.05], [7.75, 2.05, 22.97], [7.21, -2.46, 22.8], [2.21, 0.18, 22.99], [1.82, 8.5, 0.44], [3.26, 1.02, 0.58], [4.71, -1.45, 0.64], [0.35, 1.08, 0.51], [7.6, -1.4, 0.39], [0.37, 6.05, 0.5], [1.84, 3.6, 0.49], [6.14, 1.08, 0.61], [4.68, 3.52, 0.65], [6.19, 6.03, 0.57], [7.56, 3.58, 0.48], [3.33, 6.04, 0.42], [4.7, 6.87, 2.9], [6.17, -0.64, 2.89], [7.61, -3.11, 2.85], [3.25, -0.63, 2.89], [1.83, 1.89, 2.87], [3.24, 4.4, 2.89], [4.71, 1.87, 2.93], [0.37, 4.39, 2.85], [7.61, 1.9, 2.87], [0.38, 9.4, 2.86], [1.82, 6.88, 2.86], [6.16, 4.39, 2.92], [7.61, 5.23, 5.24], [0.38, 2.73, 5.22], [1.82, 0.22, 5.24], [6.17, -2.28, 5.23], [4.72, 0.2, 5.25], [6.16, 2.72, 5.26], [7.61, 0.22, 5.23], [3.27, 2.72, 5.25], [1.82, 5.23, 5.25], [3.27, 7.72, 5.26], [4.71, 5.22, 5.27], [0.39, 7.73, 5.22], [1.83, 8.54, 7.61], [3.27, 1.03, 7.58], [4.71, -1.46, 7.61], [0.36, 1.03, 7.6], [7.62, -1.45, 7.56], [0.38, 6.05, 7.61], [1.82, 3.58, 7.6], [6.13, 1.02, 7.6], [4.69, 3.55, 7.64], [6.15, 6.05, 7.6], [7.61, 3.54, 7.57], [3.27, 6.05, 7.65], [4.71, 6.9, 9.99], [6.2, -0.66, 9.93], [7.62, -3.12, 9.97], [3.26, -0.62, 9.97], [1.84, 1.94, 9.87], [3.27, 4.42, 10.21], [4.72, 1.81, 9.97], [0.38, 4.41, 10.04], [7.6, 1.86, 9.92], [0.38, 9.39, 9.97], [1.78, 6.83, 10.21], [6.29, 4.42, 9.88], [3.23, 3.09, 13.9], [-0.4, 5.7, 13.96], [0.15, 0.43, 13.39], [3.92, -2.03, 13.51], [0.66, 3.42, 13.29], [5.29, 1.5, 13.34], [5.81, 6.14, 13.51], [1.03, 7.98, 13.7], [0.22, 4.37, 14.55], [4.33, 2.13, 14.51], [4.71, 6.91, 14.45], [0.38, 9.27, 14.51], [3.69, 0.79, 15.17], [7.88, -1.71, 15.28], [7.68, 3.7, 15.13], [3.69, 5.8, 15.02], [1.35, 4.72, 15.62], [5.23, 2.88, 15.61], [5.39, -2.34, 15.69], [1.27, -0.1, 15.69], [2.63, 0.49, 16.34], [6.73, -1.81, 16.42], [6.6, 3.35, 16.29], [2.65, 5.45, 16.21], [2.42, 1.85, 17.2], [6.48, -0.35, 17.04], [6.29, 4.71, 17.09], [2.26, 6.85, 16.92], [3.27, 4.41, 17.29], [7.15, 2.2, 17.28], [7.2, -2.87, 17.55], [3.23, -0.67, 17.28], [2.82, 3.11, 18.15], [6.98, 0.8, 18.06], [6.99, 5.66, 18.18], [2.82, 7.95, 17.97], [4.06, 2.76, 19.12], [-0.25, 5.39, 18.66], [-0.26, 10.01, 18.57], [4.16, 7.36, 18.65], [1.52, 3.48, 19.02], [5.88, 0.9, 19.24], [6.04, 5.74, 19.5], [1.69, 8.25, 19.08], [0.45, 4.42, 19.76], [4.9, 1.81, 20.14], [4.86, 6.75, 19.96], [0.58, 9.24, 19.71], [3.85, 0.88, 20.96], [-0.66, 3.48, 20.45], [-0.39, 8.25, 20.54], [3.74, 5.98, 20.84], [1.16, 5.39, 20.84], [5.79, 2.73, 21.14], [5.47, -2.08, 20.85], [1.27, 0.39, 20.58], [-0.07, 6.79, 12.64], [5.19, 4.96, 12.23], [4.79, -0.29, 12.45], [7.68, -2.88, 12.84], [2.44, 8.06, 12.47], [6.14, 2.6, 12.14], [2.22, 3.04, 12.45], [1.6, 0.47, 12.1], [-2.22, 3.73, 13.09]], "top_of_the_easiest_route_A": [[6.62, 5.9, 24.07], [-0.45, 3.31, 24.2], [0.95, 0.93, 24.43], [4.86, -1.76, 24.42], [3.77, 0.8, 24.43], [5.02, 3.24, 24.4], [6.53, 0.67, 23.71], [2.22, 3.28, 23.62], [0.77, 5.94, 24.16], [2.31, 8.43, 23.85], [3.84, 5.72, 24.38], [-0.73, 8.46, 24.28], [2.35, 1.06, 21.57], [6.81, -1.49, 21.54], [7.24, 3.11, 21.75], [2.38, 6.01, 21.69], [2.1, 2.58, 21.96], [6.52, -0.01, 22.06], [7.32, 4.43, 22.68], [1.9, 7.37, 22.42], [2.56, 5.07, 23.05], [7.75, 2.05, 22.97], [7.21, -2.46, 22.8], [2.21, 0.18, 22.99], [1.84, 8.5, 0.44], [3.28, 1.03, 0.57], [4.73, -1.44, 0.64], [0.37, 1.08, 0.51], [7.62, -1.39, 0.38], [0.39, 6.06, 0.5], [1.86, 3.61, 0.49], [6.16, 1.08, 0.61], [4.7, 3.52, 0.65], [6.2, 6.04, 0.57], [7.58, 3.58, 0.47], [3.34, 6.05, 0.42], [4.74, 6.88, 2.9], [6.2, -0.62, 2.89], [7.64, -3.09, 2.85], [3.28, -0.62, 2.89], [1.86, 1.9, 2.87], [3.27, 4.41, 2.89], [4.74, 1.88, 2.93], [0.4, 4.4, 2.85], [7.64, 1.92, 2.87], [0.41, 9.41, 2.86], [1.85, 6.9, 2.86], [6.19, 4.4, 2.92], [7.66, 5.25, 5.23], [0.43, 2.75, 5.24], [1.87, 0.23, 5.23], [6.22, -2.26, 5.24], [4.76, 0.23, 5.25], [6.2, 2.74, 5.26], [7.65, 0.24, 5.24], [3.31, 2.75, 5.25], [1.87, 5.25, 5.25], [3.33, 7.73, 5.26], [4.76, 5.24, 5.27], [0.44, 7.75, 5.22], [1.89, 8.55, 7.59], [3.33, 1.06, 7.57], [4.78, -1.43, 7.6], [0.42, 1.05, 7.6], [7.67, -1.42, 7.59], [0.43, 6.08, 7.6], [1.88, 3.6, 7.6], [6.19, 1.05, 7.62], [4.75, 3.58, 7.64], [6.22, 6.08, 7.6], [7.66, 3.58, 7.57], [3.32, 6.07, 7.64], [4.78, 6.94, 9.98], [6.28, -0.59, 10.05], [7.76, -3.1, 9.93], [3.32, -0.62, 9.92], [1.94, 1.94, 9.88], [3.36, 4.43, 10.28], [4.78, 1.84, 9.96], [0.47, 4.44, 10.06], [7.66, 1.9, 9.91], [0.45, 9.4, 9.94], [1.86, 6.85, 10.18], [6.35, 4.46, 9.93], [3.18, 3.1, 13.95], [-0.48, 5.58, 13.81], [0.15, 0.29, 13.34], [3.96, -2.04, 13.58], [0.58, 3.24, 13.34], [5.27, 1.55, 13.34], [5.74, 5.92, 13.92], [1.04, 7.85, 13.72], [0.06, 4.27, 14.5], [4.31, 2.14, 14.52], [4.57, 6.83, 14.6], [0.38, 9.15, 14.49], [3.69, 0.76, 15.15], [7.52, -1.74, 15.05], [7.67, 3.61, 15.13], [3.37, 5.84, 15.01], [1.08, 4.64, 15.69], [5.2, 2.85, 15.65], [5.17, -2.41, 15.9], [1.26, -0.16, 15.65], [2.62, 0.42, 16.32], [6.59, -1.86, 16.41], [6.59, 3.31, 16.29], [2.42, 5.38, 16.24], [2.39, 1.74, 17.22], [6.47, -0.39, 17.03], [6.3, 4.68, 17.09], [2.09, 6.75, 17.05], [3.15, 4.31, 17.21], [7.15, 2.16, 17.28], [7.23, -2.9, 17.47], [3.2, -0.79, 17.21], [2.79, 3.03, 18.13], [6.98, 0.75, 18.07], [7.0, 5.65, 18.16], [2.77, 7.88, 17.99], [4.07, 2.73, 19.08], [-0.25, 5.33, 18.65], [-0.24, 10.01, 18.55], [4.12, 7.3, 18.65], [1.51, 3.41, 19.03], [5.88, 0.87, 19.24], [6.05, 5.76, 19.47], [1.71, 8.27, 19.13], [0.46, 4.39, 19.76], [4.9, 1.8, 20.12], [4.86, 6.74, 19.96], [0.58, 9.25, 19.72], [3.84, 0.88, 20.94], [-0.65, 3.47, 20.47], [-0.4, 8.26, 20.53], [3.76, 5.98, 20.87], [1.18, 5.38, 20.82], [5.8, 2.73, 21.12], [5.48, -2.07, 20.82], [1.25, 0.41, 20.59], [-0.06, 6.72, 12.56], [5.18, 5.06, 12.33], [4.54, -0.17, 12.45], [7.61, -3.14, 12.9], [2.47, 7.97, 12.51], [6.16, 2.65, 12.13], [2.18, 2.98, 12.49], [1.65, 0.39, 12.08], [-3.06, 1.98, 11.92]]}, "run_times": ["search for forms and paths on the learned potential PET-MAD (149 atoms): 3,116 s on 16 vCPUs (Intel Xeon).", "r²SCAN relaxations of forms, paths and saddles in the DFT code, 31 runs (109 to 149 atoms): 67 to 3,051 s each on 8 vCPUs (AMD EPYC, Intel Xeon).", "search for forms and paths on the learned potential PET-MAD, 16 runs (109 to 149 atoms): 3 to 823 s each on 8 vCPUs (AMD EPYC, Intel Xeon).", "r²SCAN single point, with a search for lower electronic states, in the DFT code, 9 runs (148 to 149 atoms): 36 to 58 s each on one H100.", "PBEsol stresses of the perfect crystal, for its lattice, in the DFT code (4 atoms): 5 s on 16 vCPUs (AMD EPYC).", "PBEsol single point, with a search for lower electronic states, in the DFT code, 3 runs (149 atoms): 21 to 44 s each on one H100.", "RPBE stresses of the perfect crystal, for its lattice, in the DFT code (4 atoms): 5 s on 16 vCPUs (AMD EPYC).", "RPBE single point, with a search for lower electronic states, in the DFT code, 3 runs (149 atoms): 23 to 30 s each on one H100.", "PBEsol single point, with a search for lower electronic states, in the DFT code (148 atoms): 256 s on 16 vCPUs (AMD EPYC).", "RPBE single point, with a search for lower electronic states, in the DFT code (148 atoms): 283 s on 16 vCPUs (AMD EPYC).", "r²SCAN single point, with a search for lower electronic states, in the DFT code, 5 runs (108 to 109 atoms): 357 to 1,003 s each on 8 vCPUs (AMD EPYC, AMD EPYC 9755, Intel Xeon).", "PBEsol single point, with a search for lower electronic states, in the DFT code, 3 runs (108 to 109 atoms): 107 to 244 s each on 8 vCPUs (AMD EPYC, Intel Xeon).", "RPBE single point, with a search for lower electronic states, in the DFT code, 3 runs (108 to 109 atoms): 138 to 372 s each on 8 vCPUs (AMD EPYC, Intel Xeon)."]}